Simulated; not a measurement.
{"formula": "KNa2AlO3", "space_group": "Pnma", "property": "effective masses", "method": {"name": "r²SCAN without spin–orbit coupling or phonons, as the bare bands' conductivity masses, averaged over each edge's carriers at 300 K", "program": "The DFT code and BoltzTraP2 26.3.1", "known_error": "We have no test on bands as narrow as its holes', whose masses depend strongly on the functional, and whose real carriers often hop as small polarons, while in our tests the electrons' masses of 12 semiconductors were 8% off HSE06's."}, "notes": ["A carrier's mass is the harmonic mean over directions.", "The distance to the next band is the least at one k-point, among the states within 0.1 eV of the edge.", "Coordinates of k are in the reciprocal axes of the conventional cell.", "The remaining notes are on the crystal's structure and ground state.", "The gap in r²SCAN is typically 20 to 30% too narrow, by our tests."], "values": {"electron_mass_mₑ": 0.44, "electron_masses_by_direction_mₑ": {"along b": 0.42, "along c": 0.43, "along a": 0.47}, "electron_density_of_states_mass_mₑ": 0.43, "effective_density_of_conduction_states_at_300_K_per_cm3": 7.1e+18, "conduction_bottom_at": "Γ", "distance_to_the_next_conduction_band_eV": 1.62, "hole_mass_mₑ": 5.8, "hole_masses_by_direction_mₑ": {"along b": 4.5, "along a": 4.8, "along c": 12}, "hole_density_of_states_mass_mₑ": 13, "effective_density_of_valence_states_at_300_K_per_cm3": 1.1e+21, "valence_top_at": "zone-boundary point k = (0.5, 0, 0.5)", "distance_to_the_next_valence_band_eV": 0.0}, "structure": {"cell": {"a": 6.453, "b": 5.893, "c": 10.172}, "sites": [["K", "4c", 0.1504, 0.25, 0.4813], ["Na", "8d", 0.0062, 0.0051, 0.7667], ["Al", "4c", 0.1581, 0.25, 0.005], ["O", "4a", 0, 0, 0], ["O", "4c", 0.2854, 0.25, 0.157], ["O", "4c", 0.3092, 0.25, 0.8617]], "relaxed_in": "r²SCAN", "starting_structure": "a guess, made by putting other elements into another crystal's structure, and relaxing or resizing it with learned potentials"}, "ground_state": {"method": "r²SCAN", "program": "dft", "energy_above_hull_meV_per_atom": 0, "magnetic_order": "none"}, "notes_on_the_results": {"notes": ["Two bands meet at the valence top, to within 5 meV."]}, "run_times": {"this_property": ["r²SCAN single point with band energies, 6 runs (28 atoms, 24 k-points): from 11 s (bands at 36 k-points) to 48 s (bands at 223 k-points) on 16 vCPUs, summing to 2.6 min.", "r²SCAN single point with band energies (28 atoms, 24 k-points, bands at 1 k-point): 19 s on 4 vCPUs (Intel Xeon).", "BoltzTraP2, band interpolation and Boltzmann transport (28 atoms, 10 bands, 496 irreducible k-points): 17 s on 4 vCPUs (AMD EPYC).", "Together these used 45 vCPU-minutes."]}}